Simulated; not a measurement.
{"material": "F-43m SiGe(110) on Pca2₁ Bi₂MoO₆(100)", "family": "junctions of semiconductors and insulators", "design": {"substrate": "Bi2MoO6", "film": "SiGe", "fit": 1}, "method": "One abrupt interface between two stoichiometric slabs in vacuum, at 0 K, with the film strained to the substrate. Indices are on the axes of each space group's standard setting. Each crystal was relaxed beforehand in r²SCAN+rVV10 in VASP. The learned potential PET-MAD ranked its faces and endings, and with D3 chose the arrangement, and but for magnetic metals and some other magnets set the film's thinning and inner displacements and each slab's far face, which DFT holds as they are. r²SCAN+rVV10 in our DFT code (PAW, 480 eV, dipole correction) relaxed up to 6 Å on each side of the interface, and the same atoms of each slab alone, for up to three pairs of endings. The values are those of the pair with the highest work of separation less the cost of its two cuts, which is the potential's less what the bare slabs gain in DFT. Band edges are those of the unstrained bulk crystals in HSE06, plus any spin–orbit shift from r²SCAN in VASP, lined up by the atoms' potentials in each slab's middle, and followed to the interface along any field there.", "check_against_measurements": {"summary": "The valence offsets were compared with published measurements on 103 pairs, whatever face was measured, and the conduction offsets on 40, many of them derived from measured gaps. They were 0.91 and 0.93 eV off (root mean square). Half of the valence offsets were within 0.38 eV, but 19 missed by over 1 eV, and the worst by 3.9 eV. Sorted afterwards, those with a face that is said to be made neutral by a partly filled plane, or with a warning of a field, did no better than predicting no change, and those with a gap of over 6 eV were about 1.2 eV off. The work and the dipole are unchecked. About a fifth of the library was added after this comparison: most of its magnets, ordered alloys and semimetals, every crystal of over 24 atoms, and those with Pr, Nd or a noble gas.", "properties": {"valence offset": {"bar": "missed, with a mean error in a change of 0.92 eV, against a bar of 0.35 and 1.76 for predicting no change", "least_change_taken_as_resolved": "0.95 eV"}, "conduction offset": {"bar": "missed, with a mean error in a change of 0.70 eV, against a bar of 0.35 and 1.42 for predicting no change", "least_change_taken_as_resolved": "0.95 eV"}}}, "known_limit": "Our DFT code often warns that a k-mesh, which is shifted off Γ, lacks the crystal's symmetry. For 107 bulk crystals with that warning, the HSE06 gaps were within 0.1 eV of VASP's. Its effect on the slabs is untested.", "warnings": ["Only those faces of Bi₂MoO₆ that have small cells were tried, so it may have one of lower energy.", "Nothing tests how far the two crystals would react in time, or whether this interface could be grown. Other faces, endings or oxygen contents can give very different values."], "caution": "Some of these results are doubtful; see the notes after them.", "substrate": {"formula": "Bi2MoO6", "space_group": "Pca2_1", "lattice_lengths_A": [5.474, 16.184, 5.473], "face": "(100)", "cells_in_the_ending": 1, "outer_planes_before_relaxing": "O₃, O at 0.6 Å, Bi₂O₂ at 1.4 Å, Bi₂Mo₂ at 1.7 Å (the cut goes through a plane of O₆, and leaves it partly filled, with O₃)", "on_the_relaxed_bare_face": "each element's outermost atom lies at a depth of 0.0 Å for O, 0.8 Å for Bi and 1.3 Å for Mo", "hse06_gap_eV": 3.05, "r2scan_rvv10_gap_without_spin_orbit_coupling_eV": 2.25, "spin_orbit_coupling_included": true, "bare_ionisation_energy_eV": 7.75, "bare_electron_affinity_eV": 4.71}, "film": {"formula": "SiGe", "space_group": "F-43m", "lattice_lengths_A": [5.53, 5.53, 5.53], "face": "(110)", "cells_in_the_ending": 1, "outer_planes_before_relaxing": "SiGe, SiGe at 2.0 Å", "on_the_relaxed_bare_face": "each element's outermost atom lies at a depth of 0.0 Å for Ge and 0.8 Å for Si", "note": "The lattice lengths are the unstrained crystal's, and the bare levels the strained film's.", "hse06_gap_eV": 1.01, "r2scan_rvv10_gap_without_spin_orbit_coupling_eV": 0.72, "spin_orbit_coupling_included": true, "bare_ionisation_energy_eV": 5.14, "bare_electron_affinity_eV": 4.13}, "fit": "4 cells of SiGe(110) on 1 of Bi₂MoO₆(100), with [001] along [001], in 88.6 Å² and 230 atoms; the film is strained by +3.5% and −1.0% in the plane and −0.2% along its normal", "values": {"valence_offset_eV": 2.6, "conduction_offset_eV": 0.56, "work_of_separation_J_per_m2": 1.71, "shortest_distance_across_A": 1.65, "interface_dipole_eV": -0.02, "alignment": "staggered (type II), with the lower conduction edge in Bi₂MoO₆ and the higher valence edge in SiGe"}, "standard_errors": {}, "definitions": {"valence_offset_eV": "The film's valence edge less the substrate's.", "conduction_offset_eV": "The film's conduction edge less the substrate's.", "work_of_separation_J_per_m2": "The energy to part the interface into two relaxed slabs, with the film still strained.", "shortest_distance_across_A": "The shortest distance between an atom of the substrate and one of the film.", "interface_dipole_eV": "How far joining raises the film's levels against the substrate's, from where a common vacuum level puts them."}, "search": ["the learned potential PET-MAD, with D3's dispersion, relaxed 48 placings of 3 pairs of endings, and has a work of separation of 1.72 J/m² for this one", "Bi₂MoO₆ ends, before relaxing and in one cell of its face, in O₃, O at 0.6 Å, Bi₂O₂ at 1.4 Å, Bi₂Mo₂ at 1.7 Å (the cut goes through a plane of O₆, and leaves it partly filled, with O₃)", "SiGe ends, before relaxing and in one cell of its face, in SiGe, SiGe at 2.0 Å", "the far face of SiGe, away from the interface, is capped with hydrogen, which the count of atoms includes"], "other_endings": ["in the same DFT with Bi₂MoO₆ ending in another arrangement of the same planes, which ranks 0.14 J/m² behind: valence offset +2.76 eV, conduction offset +0.72 eV, dipole +0.32 eV and work of separation 1.57 J/m², with a bare ionisation energy of 7.58 eV for Bi₂MoO₆ and Si–O nearest across (its joined cell's furthest atom, of O, moved 1.68 Å; less sure, for charge in r²SCAN's own bands, states deep in a bare slab's gap and a rearranged joined cell)", "in the same DFT with Bi₂MoO₆ ending in O, BiO at 0.8 Å, BiMoO at 1.2 Å, O₅ at 2.4 Å (the cut goes through a plane of O₄, and leaves it partly filled, with O), which ranks 0.83 J/m² behind: valence offset +2.09 eV, conduction offset +0.05 eV, dipole +0.40 eV and work of separation 0.78 J/m², with a bare ionisation energy of 6.83 eV for Bi₂MoO₆ and Si–O nearest across (its joined cell's furthest atom, of O, moved 1.01 Å; less sure, for next to no gap in the joined cell and states deep in a bare slab's gap)"], "bonding": "shortest distance across 1.65 Å (Si–O, the film's atom first); contacts within 1.17 times their covalent radii and 0.7 Å of both atoms' shortest: Si–O 4.5 per nm² at 1.65–1.70 Å, Ge–O 1.1 per nm² at 1.86 Å, Ge–Bi 3.4 per nm² at 2.89–2.98 Å", "structure": {"cell_A": [[5.473, 0.0, 0.0], [0.0, 16.184, 0.0], [0.0, 0.0, 57.6]], "symbols": "O O O O O O Bi Bi Mo Mo Bi Bi O O O O O O O O O O O O Bi Bi Mo Mo Bi Bi O O O O O O O O O O O O Bi Bi Mo Mo Bi Bi O O O O O O O O O O O O Bi Bi Mo Mo Bi Bi O O O O O O O O O O O O Bi Bi Mo Mo Bi Bi O O O O O O O O O O O O Bi Bi Mo Mo Bi Bi O O O O O O O O O O O O Bi Bi Mo Mo Bi Bi O O O O O O Ge Si Ge Si Ge Si Ge Si Ge Si Ge Si Ge Si Ge Si Ge Si Ge Si Ge Si Ge Si H H Ge Si Ge Si Ge Si Ge Si Ge Si Ge Si Ge Si Ge Si Ge Si Ge Si Ge Si Ge Si H H Ge Si Ge Si Ge Si Ge Si Ge Si Ge Si Ge Si Ge Si Ge Si Ge Si Ge Si Ge Si H H Ge Si Ge Si Ge Si Ge Si Ge Si Ge Si Ge Si Ge Si Ge Si Ge Si Ge Si Ge Si H H", "substrate_atoms": 126, "positions_from_the_learned_potential_A": [[1.62, 3.78, 7.2], [3.43, 8.18, 7.31], [3.71, 16.05, 7.4], [3.98, 12.14, 7.58], [0.82, 13.6, 7.88], [3.8, 5.36, 7.91], [2.83, 14.69, 8.73], [5.03, 7.14, 8.04], [2.66, 4.1, 8.51], [5.42, 12.18, 8.53], [2.8, 9.57, 8.81], [5.06, 1.06, 8.44], [0.51, 10.44, 8.47], [3.34, 2.44, 8.91], [1.56, 4.74, 9.75], [1.95, 12.26, 9.84], [1.49, 16.1, 9.73], [4.36, 8.05, 9.86], [1.63, 8.14, 9.95], [4.22, 16.12, 10.05], [4.72, 12.56, 10.16], [4.21, 4.49, 10.4], [0.53, 2.42, 10.77], [3.42, 10.36, 11.05], [2.56, 1.27, 11.13], [0.11, 9.26, 11.26], [2.84, 12.1, 11.34], [0.1, 4.11, 11.39], [2.72, 6.79, 11.39], [5.44, 14.88, 11.51], [0.62, 5.87, 11.81], [3.19, 13.9, 11.72], [1.51, 11.81, 12.46], [2.04, 3.73, 12.48], [1.53, 0.03, 12.62], [4.36, 8.11, 12.64], [1.61, 8.12, 12.75], [4.28, 0.02, 12.76], [4.77, 3.78, 12.95], [4.2, 11.85, 13.05], [0.51, 13.89, 13.71], [3.34, 5.83, 13.78], [2.75, 14.92, 13.97], [0.08, 6.83, 13.99], [2.84, 4.06, 14.03], [0.1, 12.13, 14.13], [2.81, 9.36, 14.18], [0.02, 1.27, 14.19], [0.6, 10.36, 14.38], [3.25, 2.29, 14.45], [1.47, 4.33, 15.11], [2.03, 12.4, 15.21], [1.55, 16.16, 15.4], [4.35, 8.06, 15.41], [1.61, 8.06, 15.49], [4.28, 16.16, 15.5], [4.77, 12.4, 15.69], [4.2, 4.33, 15.78], [0.51, 2.29, 16.45], [3.34, 10.36, 16.52], [2.75, 1.27, 16.7], [0.08, 9.36, 16.72], [2.84, 12.13, 16.77], [0.1, 4.06, 16.87], [2.81, 6.83, 16.91], [0.02, 14.92, 16.93], [0.6, 5.83, 17.12], [3.25, 13.89, 17.19], [1.47, 11.85, 17.85], [2.03, 3.78, 17.95], [1.55, 0.02, 18.14], [4.35, 8.12, 18.15], [1.61, 8.12, 18.23], [4.28, 0.02, 18.24], [4.77, 3.78, 18.43], [4.2, 11.85, 18.52], [0.51, 13.89, 19.18], [3.34, 5.83, 19.25], [2.75, 14.92, 19.44], [0.08, 6.83, 19.46], [2.84, 4.06, 19.51], [0.1, 12.13, 19.6], [2.81, 9.36, 19.65], [0.02, 1.27, 19.67], [0.6, 10.36, 19.86], [3.25, 2.29, 19.93], [1.47, 4.33, 20.59], [2.03, 12.4, 20.68], [1.56, 0.04, 20.86], [4.36, 8.06, 21.0], [1.62, 8.06, 20.92], [4.3, 0.02, 21.06], [4.76, 12.39, 21.19], [4.16, 4.33, 21.28], [0.52, 2.33, 21.96], [3.38, 10.33, 22.08], [2.79, 1.38, 22.1], [0.16, 9.33, 22.21], [2.89, 12.08, 22.21], [0.16, 4.14, 22.23], [2.75, 6.78, 22.29], [0.17, 14.99, 22.34], [0.63, 5.93, 22.43], [3.39, 13.76, 22.84], [1.66, 11.74, 23.49], [2.08, 3.92, 23.22], [1.79, 16.14, 23.47], [4.58, 8.31, 24.1], [1.76, 8.18, 23.56], [4.59, 16.14, 23.96], [5.0, 4.01, 23.98], [4.56, 11.48, 24.29], [0.76, 13.93, 24.47], [3.45, 5.81, 24.71], [2.91, 14.91, 24.75], [0.16, 6.68, 25.12], [3.08, 4.02, 24.65], [0.32, 12.37, 25.19], [2.94, 9.47, 24.9], [0.13, 1.47, 25.21], [1.68, 11.65, 26.31], [3.52, 2.25, 24.84], [2.01, 3.95, 26.22], [1.68, 16.12, 26.34], [1.78, 8.01, 26.3], [4.84, 13.14, 26.53], [1.19, 3.76, 49.14], [5.36, 5.79, 49.16], [3.95, 1.74, 47.23], [2.61, 3.76, 47.23], [1.22, 3.76, 45.28], [5.34, 1.73, 45.28], [3.95, 1.73, 43.33], [2.61, 3.75, 43.33], [1.21, 3.75, 41.38], [5.34, 1.73, 41.38], [3.95, 1.73, 39.43], [2.61, 3.75, 39.43], [1.21, 3.75, 37.48], [5.34, 1.73, 37.48], [3.95, 1.73, 35.53], [2.61, 3.75, 35.53], [1.21, 3.75, 33.58], [5.34, 1.73, 33.58], [3.98, 1.75, 31.61], [2.62, 3.76, 31.61], [1.28, 3.79, 29.61], [5.4, 1.76, 29.66], [4.12, 1.72, 27.67], [2.83, 3.85, 27.72], [2.08, 3.77, 50.4], [4.49, 5.79, 50.37], [1.19, 7.81, 49.14], [5.36, 9.83, 49.16], [3.95, 5.78, 47.23], [2.61, 7.81, 47.23], [1.22, 7.8, 45.28], [5.34, 5.78, 45.28], [3.95, 5.78, 43.33], [2.61, 7.8, 43.33], [1.21, 7.8, 41.38], [5.34, 5.78, 41.38], [3.95, 5.78, 39.43], [2.61, 7.8, 39.43], [1.21, 7.8, 37.48], [5.34, 5.78, 37.48], [3.95, 5.78, 35.53], [2.61, 7.8, 35.53], [1.21, 7.8, 33.58], [5.34, 5.78, 33.58], [3.97, 5.78, 31.62], [2.61, 7.8, 31.62], [1.21, 7.81, 29.68], [5.37, 5.8, 29.66], [4.13, 5.95, 27.65], [2.61, 7.86, 27.74], [2.08, 7.81, 50.4], [4.49, 9.83, 50.37], [1.19, 11.86, 49.14], [5.36, 13.88, 49.16], [3.95, 9.83, 47.23], [2.61, 11.85, 47.23], [1.22, 11.85, 45.28], [5.34, 9.83, 45.28], [3.95, 9.82, 43.33], [2.61, 11.84, 43.33], [1.21, 11.84, 41.38], [5.34, 9.82, 41.38], [3.95, 9.82, 39.43], [2.61, 11.84, 39.43], [1.21, 11.84, 37.48], [5.34, 9.82, 37.48], [3.95, 9.82, 35.53], [2.61, 11.84, 35.53], [1.21, 11.84, 33.58], [5.34, 9.82, 33.58], [3.93, 9.81, 31.63], [2.58, 11.84, 31.61], [1.1, 11.81, 29.72], [5.28, 9.79, 29.65], [4.0, 9.82, 27.66], [2.49, 11.7, 27.8], [2.08, 11.86, 50.4], [4.49, 13.88, 50.37], [1.19, 15.9, 49.14], [5.36, 1.74, 49.16], [3.95, 13.87, 47.23], [2.61, 15.9, 47.23], [1.22, 15.89, 45.28], [5.34, 13.87, 45.28], [3.95, 13.87, 43.33], [2.61, 15.89, 43.33], [1.21, 15.89, 41.38], [5.34, 13.87, 41.38], [3.95, 13.87, 39.43], [2.61, 15.89, 39.43], [1.21, 15.89, 37.48], [5.34, 13.87, 37.48], [3.95, 13.87, 35.53], [2.61, 15.89, 35.53], [1.21, 15.89, 33.58], [5.34, 13.87, 33.58], [3.92, 13.87, 31.65], [2.61, 15.91, 31.63], [1.22, 15.89, 29.68], [5.31, 13.88, 29.71], [3.74, 13.8, 27.91], [2.58, 16.04, 27.72], [2.08, 15.9, 50.4], [4.49, 1.74, 50.37]], "relaxed_positions_A": [[1.62, 3.78, 7.2], [3.43, 8.18, 7.31], [3.71, 16.05, 7.4], [3.98, 12.14, 7.58], [0.82, 13.6, 7.88], [3.8, 5.36, 7.91], [2.83, 14.69, 8.73], [5.03, 7.14, 8.04], [2.66, 4.1, 8.51], [5.42, 12.18, 8.53], [2.8, 9.57, 8.81], [5.06, 1.06, 8.44], [0.51, 10.44, 8.47], [3.34, 2.44, 8.91], [1.56, 4.74, 9.75], [1.95, 12.26, 9.84], [1.49, 16.1, 9.73], [4.36, 8.05, 9.86], [1.63, 8.14, 9.95], [4.22, 16.12, 10.05], [4.72, 12.56, 10.16], [4.21, 4.49, 10.4], [0.53, 2.42, 10.77], [3.42, 10.36, 11.05], [2.56, 1.27, 11.13], [0.11, 9.26, 11.26], [2.84, 12.1, 11.34], [0.1, 4.11, 11.39], [2.72, 6.79, 11.39], [5.44, 14.88, 11.51], [0.62, 5.87, 11.81], [3.19, 13.9, 11.72], [1.51, 11.81, 12.46], [2.04, 3.73, 12.48], [1.53, 0.03, 12.62], [4.36, 8.11, 12.64], [1.61, 8.12, 12.75], [4.28, 0.02, 12.76], [4.77, 3.78, 12.95], [4.2, 11.85, 13.05], [0.51, 13.89, 13.71], [3.34, 5.83, 13.78], [2.75, 14.92, 13.97], [0.08, 6.83, 13.99], [2.84, 4.06, 14.03], [0.1, 12.13, 14.13], [2.81, 9.36, 14.18], [0.02, 1.27, 14.19], [0.6, 10.36, 14.38], [3.25, 2.29, 14.45], [1.47, 4.33, 15.11], [2.03, 12.4, 15.21], [1.55, 16.16, 15.4], [4.35, 8.06, 15.41], [1.61, 8.06, 15.49], [4.28, 16.16, 15.5], [4.77, 12.4, 15.69], [4.2, 4.33, 15.78], [0.51, 2.29, 16.45], [3.34, 10.36, 16.52], [2.75, 1.27, 16.7], [0.08, 9.36, 16.72], [2.84, 12.13, 16.77], [0.1, 4.06, 16.87], [2.81, 6.83, 16.91], [0.02, 14.92, 16.93], [0.6, 5.83, 17.12], [3.25, 13.89, 17.19], [1.47, 11.85, 17.85], [2.03, 3.78, 17.95], [1.55, 0.02, 18.14], [4.35, 8.12, 18.15], [1.61, 8.12, 18.23], [4.28, 0.02, 18.24], [4.77, 3.78, 18.43], [4.2, 11.85, 18.52], [0.51, 13.89, 19.18], [3.34, 5.83, 19.25], [2.75, 14.92, 19.44], [0.08, 6.83, 19.46], [2.84, 4.06, 19.51], [0.1, 12.13, 19.6], [2.81, 9.36, 19.65], [0.02, 1.27, 19.67], [0.6, 10.36, 19.86], [3.25, 2.29, 19.93], [1.47, 4.33, 20.59], [2.03, 12.4, 20.68], [1.57, 0.04, 20.84], [4.37, 8.06, 20.97], [1.62, 8.05, 20.89], [4.3, 0.01, 21.04], [4.7, 12.4, 21.14], [4.16, 4.31, 21.21], [0.53, 2.32, 21.95], [3.33, 10.31, 22.09], [2.79, 1.4, 22.09], [0.18, 9.28, 22.24], [2.9, 12.08, 22.23], [0.17, 4.14, 22.19], [2.74, 6.75, 22.28], [0.19, 15.0, 22.35], [0.61, 5.94, 22.36], [3.41, 13.76, 22.87], [1.57, 11.79, 23.48], [2.17, 3.96, 23.08], [1.79, 16.16, 23.45], [4.59, 8.29, 24.11], [1.77, 8.15, 23.54], [4.59, 16.17, 23.93], [4.98, 4.04, 23.97], [4.5, 11.47, 24.28], [0.77, 13.98, 24.47], [3.39, 5.82, 24.68], [2.92, 14.93, 24.74], [0.15, 6.64, 25.17], [3.04, 4.03, 24.59], [0.34, 12.35, 25.08], [2.95, 9.48, 24.89], [0.14, 1.49, 25.18], [1.68, 11.63, 26.27], [3.49, 2.27, 24.78], [1.96, 3.96, 26.18], [1.65, 16.14, 26.31], [1.74, 8.01, 26.29], [4.88, 13.13, 26.47], [1.19, 3.78, 49.11], [5.35, 5.8, 49.12], [3.94, 1.75, 47.19], [2.61, 3.77, 47.19], [1.21, 3.77, 45.24], [5.34, 1.75, 45.24], [3.94, 1.74, 43.29], [2.6, 3.77, 43.29], [1.21, 3.77, 41.34], [5.34, 1.74, 41.34], [3.94, 1.74, 39.39], [2.6, 3.77, 39.39], [1.21, 3.77, 37.44], [5.34, 1.74, 37.44], [3.94, 1.74, 35.49], [2.6, 3.77, 35.49], [1.21, 3.77, 33.54], [5.34, 1.74, 33.54], [3.97, 1.76, 31.56], [2.61, 3.77, 31.57], [1.28, 3.8, 29.56], [5.4, 1.76, 29.61], [4.09, 1.72, 27.62], [2.81, 3.87, 27.64], [2.07, 3.78, 50.36], [4.48, 5.8, 50.33], [1.19, 7.82, 49.11], [5.35, 9.85, 49.12], [3.94, 5.79, 47.19], [2.61, 7.82, 47.19], [1.21, 7.81, 45.24], [5.34, 5.79, 45.24], [3.94, 5.79, 43.29], [2.6, 7.81, 43.29], [1.21, 7.81, 41.34], [5.34, 5.79, 41.34], [3.94, 5.79, 39.39], [2.6, 7.81, 39.39], [1.21, 7.81, 37.44], [5.34, 5.79, 37.44], [3.94, 5.79, 35.49], [2.6, 7.81, 35.49], [1.21, 7.81, 33.54], [5.34, 5.79, 33.54], [3.95, 5.78, 31.58], [2.6, 7.81, 31.59], [1.18, 7.81, 29.66], [5.35, 5.8, 29.63], [4.09, 5.98, 27.63], [2.57, 7.87, 27.74], [2.07, 7.83, 50.36], [4.48, 9.85, 50.33], [1.19, 11.87, 49.11], [5.35, 13.89, 49.12], [3.94, 9.84, 47.19], [2.61, 11.86, 47.19], [1.21, 11.86, 45.24], [5.34, 9.84, 45.24], [3.94, 9.83, 43.29], [2.6, 11.86, 43.29], [1.21, 11.86, 41.34], [5.34, 9.83, 41.34], [3.94, 9.83, 39.39], [2.6, 11.86, 39.39], [1.21, 11.86, 37.44], [5.34, 9.83, 37.44], [3.94, 9.83, 35.49], [2.6, 11.86, 35.49], [1.21, 11.86, 33.54], [5.34, 9.83, 33.54], [3.92, 9.83, 31.59], [2.58, 11.85, 31.58], [1.1, 11.83, 29.67], [5.28, 9.8, 29.63], [3.98, 9.8, 27.64], [2.48, 11.69, 27.75], [2.07, 11.87, 50.36], [4.48, 13.89, 50.33], [1.19, 15.92, 49.11], [5.35, 1.75, 49.12], [3.94, 13.89, 47.19], [2.61, 15.91, 47.19], [1.21, 15.91, 45.24], [5.34, 13.88, 45.24], [3.94, 13.88, 43.29], [2.6, 15.9, 43.29], [1.21, 15.9, 41.34], [5.34, 13.88, 41.34], [3.94, 13.88, 39.39], [2.6, 15.9, 39.39], [1.21, 15.9, 37.44], [5.34, 13.88, 37.44], [3.94, 13.88, 35.49], [2.6, 15.9, 35.49], [1.21, 15.9, 33.54], [5.34, 13.88, 33.54], [3.91, 13.88, 31.62], [2.61, 15.92, 31.59], [1.21, 15.89, 29.65], [5.29, 13.88, 29.67], [3.76, 13.76, 27.82], [2.57, 16.02, 27.68], [2.07, 15.92, 50.36], [4.48, 1.76, 50.33]], "largest_force_eV_per_A": 0.048}, "notes_on_the_results": {"warnings": ["Bi₂MoO₆'s bare levels, and so the dipole, are those of its partly filled plane, and may be far from a real surface's. So may the line-up, where the crystals hardly bond.", "Alone, the slab of SiGe has states deep in its gap, as a face that isn't fully reconstructed does. Its bare levels, the dipole and the work may therefore be far from a real surface's, and so may the line-up where the crystals hardly bond.", "The joined cell has next to no gap in r²SCAN, so the offsets depend on how the states there are filled.", "The joined cell has rearranged, moving an atom of O in Bi₂MoO₆ by 1.9 Å, and another search could end elsewhere."]}, "run_times": ["structure search with the learned potential PET-MAD and D3 (230 atoms): 1,401 s on 16 vCPUs (AMD EPYC).", "r²SCAN+rVV10 potentials and edges of a bulk crystal in our DFT code, 2 runs (2 to 36 atoms): 3 to 11 s each on 16 vCPUs (AMD EPYC).", "HSE06 band edges of a bulk crystal in our DFT code (36 atoms): 47 s on 60 vCPUs (AMD EPYC).", "HSE06 band edges of a bulk crystal in our DFT code (2 atoms): 4 s on 16 vCPUs (AMD EPYC).", "r²SCAN+rVV10 relaxation of a slab in our DFT code, 6 runs (104 to 230 atoms): 299 to 4,239 s each on 16 vCPUs (Intel Xeon).", "r²SCAN+rVV10 single point of a slab in our DFT code, 6 runs (104 to 230 atoms): 46 to 667 s each on 16 vCPUs (AMD EPYC, Intel Xeon).", "r²SCAN+rVV10 relaxation of a slab in our DFT code (230 atoms): 1,389 s on 60 vCPUs (Intel Xeon).", "r²SCAN+rVV10 single point of a slab in our DFT code (230 atoms): 322 s on 60 vCPUs (Intel Xeon)."]}